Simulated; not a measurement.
{"step": "CHCHCCC* → CHCHC* + C2*", "face": "NiSi(111)", "method": "r²SCAN+rVV10 single points in two plane-wave PAW programs, our DFT code and VASP 6.6.1 (at 600 eV, mostly on its GW or hard potentials, with real-space projectors and from a rough start in RPBE), on a saddle and the minima on its two sides, as rev-vdW-DF2 made them from a learned potential's path. They share the slab of 90 atoms, the k-mesh and the smearing. Both values are without spin, so that they can be compared. rev-vdW-DF2 found no moment at the saddle, though r²SCAN may have a lower, magnetic state. The minima needn't be the lowest states of the reactants and products, and a star marks what is adsorbed. This tests the programs, and says nothing of the functional's own error.", "bonded": {"before": "C to 2 Si; C to 1 Ni and 1 Si; C to 1 Ni and 2 Si; C to 1 Si", "top": "C to 2 Si; C to 1 Ni and 1 Si (×2); C to 1 Si", "after": "C to 2 Si; C to 1 Ni and 2 Si (×2); C to 1 Si"}, "top_above_the_minimum_before_it_eV": {"our DFT code": 0.844, "VASP": 0.848, "difference": "0.004 eV, 0.5% of their mean size"}, "top_above_the_minimum_after_it_eV": {"our DFT code": 1.3, "VASP": 1.311, "difference": "0.011 eV, 0.8% of their mean size"}, "run_times": ["r²SCAN+rVV10 single point on a slab in our DFT code, with a search for lower electronic states, 3 runs (97 atoms): 175 to 234 s each on 16 vCPUs (AMD EPYC)."]}